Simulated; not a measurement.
{"material": "C2/c Y₂SiO₅(20-1) on P3₁21 BeF₂(10-11)", "family": "junctions of semiconductors and insulators", "design": {"substrate": "BeF2", "film": "Y2SiO5", "fit": 1}, "method": "One abrupt interface between two stoichiometric slabs in vacuum, at 0 K, with the film strained to the substrate. Indices are on the axes of each space group's standard setting. Each crystal was relaxed beforehand in r²SCAN+rVV10 in VASP. The learned potential PET-MAD ranked its faces and endings, and with D3 chose the arrangement, and but for magnetic metals and some other magnets set the film's thinning and inner displacements and each slab's far face, which DFT holds as they are. r²SCAN+rVV10 in our DFT code (PAW, 480 eV, dipole correction) relaxed up to 6 Å on each side of the interface, and the same atoms of each slab alone, for up to three pairs of endings. The values are those of the pair with the highest work of separation less the cost of its two cuts, which is the potential's less what the bare slabs gain in DFT. Band edges are those of the unstrained bulk crystals in HSE06, plus any spin–orbit shift from r²SCAN in VASP, lined up by the atoms' potentials in each slab's middle, and followed to the interface along any field there.", "check_against_measurements": {"summary": "The valence offsets were compared with published measurements on 103 pairs, whatever face was measured, and the conduction offsets on 40, many of them derived from measured gaps. They were 0.91 and 0.93 eV off (root mean square). Half of the valence offsets were within 0.38 eV, but 19 missed by over 1 eV, and the worst by 3.9 eV. Sorted afterwards, those with a face that is said to be made neutral by a partly filled plane, or with a warning of a field, did no better than predicting no change, and those with a gap of over 6 eV were about 1.2 eV off. The work and the dipole are unchecked. About a fifth of the library was added after this comparison: most of its magnets, ordered alloys and semimetals, every crystal of over 24 atoms, and those with Pr, Nd or a noble gas.", "properties": {"valence offset": {"bar": "missed, with a mean error in a change of 0.92 eV, against a bar of 0.35 and 1.76 for predicting no change", "least_change_taken_as_resolved": "0.95 eV"}, "conduction offset": {"bar": "missed, with a mean error in a change of 0.70 eV, against a bar of 0.35 and 1.42 for predicting no change", "least_change_taken_as_resolved": "0.95 eV"}}}, "known_limit": "Our DFT code often warns that a k-mesh, which is shifted off Γ, lacks the crystal's symmetry. For 107 bulk crystals with that warning, the HSE06 gaps were within 0.1 eV of VASP's. Its effect on the slabs is untested.", "warnings": ["Only those faces of Y₂SiO₅ that have small cells were tried, so it may have one of lower energy.", "Nothing tests how far the two crystals would react in time, or whether this interface could be grown. Other faces, endings or oxygen contents can give very different values."], "caution": "Some of these results are doubtful; see the notes after them.", "substrate": {"formula": "BeF2", "space_group": "P3_121", "lattice_lengths_A": [4.613, 4.613, 5.093], "face": "(10-11)", "cells_in_the_ending": 1, "outer_planes_before_relaxing": "F, BeF₂ at 1.0 Å, BeF at 1.3 Å, BeF at 1.6 Å", "on_the_relaxed_bare_face": "each element's outermost atom lies at a depth of 0.0 Å for F and 0.9 Å for Be", "hse06_gap_eV": 11.07, "r2scan_rvv10_gap_without_spin_orbit_coupling_eV": 9.47, "spin_orbit_coupling_included": false, "bare_ionisation_energy_eV": 12.32, "bare_electron_affinity_eV": 1.25}, "film": {"formula": "Y2SiO5", "space_group": "C2/c", "lattice_lengths_A": [14.412, 6.704, 10.377], "face": "(20-1)", "cells_in_the_ending": 1, "outer_planes_before_relaxing": "O, YO at 1.0 Å, YSiO₂ at 1.5 Å, O at 1.6 Å", "on_the_relaxed_bare_face": "each element's outermost atom lies at a depth of 0.0 Å for O, 0.9 Å for Y and 1.2 Å for Si", "note": "The lattice lengths are the unstrained crystal's, and the bare levels the strained film's.", "hse06_gap_eV": 6.56, "r2scan_rvv10_gap_without_spin_orbit_coupling_eV": 5.42, "spin_orbit_coupling_included": true, "bare_ionisation_energy_eV": 7.38, "bare_electron_affinity_eV": 0.82}, "fit": "1 cell of Y₂SiO₅(20-1) on 2 of BeF₂(10-11), with [010] along [2-1-1-3], in 59.7 Å² and 204 atoms; the film is strained by +3.1% and −3.4% in the plane and +0.2% along its normal", "values": {"valence_offset_eV": 3.42, "conduction_offset_eV": -1.08, "work_of_separation_J_per_m2": 1.67, "shortest_distance_across_A": 1.54, "interface_dipole_eV": -1.52, "alignment": "straddling (type I), with the lower conduction edge in Y₂SiO₅ and the higher valence edge in Y₂SiO₅"}, "standard_errors": {}, "definitions": {"valence_offset_eV": "The film's valence edge less the substrate's.", "conduction_offset_eV": "The film's conduction edge less the substrate's.", "work_of_separation_J_per_m2": "The energy to part the interface into two relaxed slabs, with the film still strained.", "shortest_distance_across_A": "The shortest distance between an atom of the substrate and one of the film.", "interface_dipole_eV": "How far joining raises the film's levels against the substrate's, from where a common vacuum level puts them."}, "search": ["the learned potential PET-MAD, with D3's dispersion, relaxed 32 placings, and has a work of separation of 1.73 J/m² for this one", "BeF₂ ends, before relaxing and in one cell of its face, in F, BeF₂ at 1.0 Å, BeF at 1.3 Å, BeF at 1.6 Å", "Y₂SiO₅ ends, before relaxing and in one cell of its face, in O, YO at 1.0 Å, YSiO₂ at 1.5 Å, O at 1.6 Å"], "other_endings": [], "bonding": "shortest distance across 1.54 Å (O–Be, the film's atom first); contacts within 1.17 times their covalent radii and 0.7 Å of both atoms' shortest: O–Be 3.3 per nm² at 1.54–1.55 Å, Y–F 8.4 per nm² at 2.27–2.86 Å", "structure": {"cell_A": [[2.306, 6.473, 0.0], [-9.226, 0.0, 0.0], [0.0, 0.0, 53.76]], "symbols": "F Be F F Be F F Be F F Be F F Be F F Be F F Be F F Be F F Be F F Be F F Be F F Be F F Be F F Be F F Be F F Be F F Be F F Be F F Be F F Be F F Be F F Be F F Be F F Be F F Be F F Be F F Be F F Be F F Be F F Be F F Be F F Be F F Be F F Be F F Be F F Be F O O Y O Si Y O O O O Y Si O Y O O O O Y O Si Y O O O O Y Si O Y O O O O Y O Si Y O O O O Y Si O Y O O O O Y O Si Y O O O O Y Si O Y O O O O Y O Si Y O O O O Y Si O Y O O O O Y O Si Y O O O O Y Si O Y O O", "substrate_atoms": 108, "positions_from_the_learned_potential_A": [[-3.4, 1.57, 7.09], [-3.48, 6.02, 8.41], [-5.18, 3.28, 7.86], [-2.57, 4.87, 8.14], [-4.26, 2.03, 8.14], [-4.91, 5.68, 8.58], [-0.72, 0.9, 8.64], [-5.79, 4.39, 8.66], [-3.52, 2.36, 9.51], [-5.89, 4.05, 10.17], [-3.54, 2.0, 10.99], [-3.0, 5.65, 11.02], [-2.65, 0.75, 11.27], [-2.13, 4.41, 11.41], [-4.96, 1.66, 11.51], [-3.04, 3.23, 11.79], [-1.23, 0.44, 11.79], [-5.84, 4.71, 12.62], [-1.22, 0.12, 13.3], [-5.86, 4.42, 14.14], [-3.01, 1.63, 14.19], [-4.99, 3.17, 14.44], [-2.11, 0.41, 14.53], [-2.69, 4.12, 14.62], [-5.31, 5.67, 14.87], [-3.56, 2.88, 14.92], [-1.22, 0.7, 15.76], [-3.53, 2.59, 16.44], [-1.25, 0.41, 17.28], [-5.31, 4.1, 17.34], [-2.69, 5.64, 17.58], [-4.42, 2.88, 17.67], [-2.69, 0.12, 17.76], [-0.7, 1.66, 18.01], [-5.86, 5.34, 18.06], [-3.53, 3.17, 18.9], [-5.84, 5.05, 19.59], [-3.5, 2.79, 20.4], [-0.57, 0.04, 20.96], [-2.59, 1.56, 20.72], [-2.1, 5.26, 20.84], [-4.94, 2.48, 20.86], [-2.94, 4.0, 21.18], [-1.21, 1.38, 21.4], [-5.51, 5.32, 22.05], [-1.38, 1.43, 22.98], [-5.89, 5.46, 23.52], [-3.35, 2.54, 24.22], [-5.16, 4.42, 24.49], [-2.25, 1.4, 24.22], [-2.7, 4.96, 24.14], [-3.09, 0.08, 24.32], [-3.64, 3.97, 24.86], [-1.69, 1.5, 25.69], [-8.01, 1.57, 7.09], [1.13, 6.02, 8.41], [-0.56, 3.28, 7.86], [-7.18, 4.87, 8.14], [0.36, 2.03, 8.14], [-0.3, 5.68, 8.58], [-5.33, 0.9, 8.64], [-1.18, 4.39, 8.66], [-8.13, 2.36, 9.51], [-1.28, 4.05, 10.17], [-8.15, 2.0, 10.99], [1.61, 5.65, 11.02], [-7.26, 0.75, 11.27], [-6.74, 4.41, 11.41], [-0.34, 1.66, 11.51], [-7.66, 3.23, 11.79], [-5.85, 0.44, 11.79], [-1.22, 4.71, 12.62], [-5.84, 0.12, 13.3], [-1.25, 4.42, 14.14], [-7.62, 1.63, 14.19], [-0.38, 3.17, 14.44], [-6.72, 0.41, 14.53], [-7.3, 4.12, 14.62], [-0.7, 5.67, 14.87], [-8.17, 2.88, 14.92], [-5.84, 0.7, 15.76], [-8.14, 2.59, 16.44], [-5.86, 0.41, 17.28], [-0.7, 4.1, 17.34], [1.93, 5.64, 17.58], [0.2, 2.88, 17.67], [-7.3, 0.12, 17.76], [-5.31, 1.66, 18.01], [-1.25, 5.34, 18.06], [1.08, 3.17, 18.9], [-1.22, 5.05, 19.59], [-8.12, 2.83, 20.4], [-3.02, 6.46, 20.54], [-7.28, 1.55, 20.6], [-6.59, 5.24, 20.91], [-0.31, 2.56, 20.99], [-7.5, 4.01, 21.17], [-5.87, 1.28, 21.15], [-1.22, 5.52, 22.1], [-5.94, 1.12, 22.67], [-1.27, 5.25, 23.61], [-7.35, 2.74, 24.04], [-0.36, 4.05, 24.02], [-6.66, 1.35, 24.02], [1.82, 5.22, 23.65], [-7.85, 0.35, 24.12], [1.15, 4.05, 24.44], [-5.6, 1.07, 25.07], [-7.14, 0.52, 46.67], [-1.39, 2.53, 46.14], [-2.64, 0.72, 45.71], [1.75, 6.39, 45.66], [-3.99, 6.29, 45.52], [0.61, 1.79, 45.56], [-7.3, 3.67, 45.34], [-2.37, 6.26, 45.77], [-0.14, 5.24, 44.61], [-6.65, 0.82, 44.23], [-5.42, 2.74, 44.59], [1.47, 5.1, 44.7], [-4.29, 4.76, 44.91], [-1.95, 4.0, 44.62], [-3.32, 2.1, 44.22], [-0.27, 2.65, 43.56], [-7.05, 5.37, 43.27], [-5.29, 3.12, 42.57], [-4.92, 5.55, 42.47], [-2.72, 4.36, 42.26], [0.03, 2.31, 42.01], [-3.34, 2.07, 41.96], [-0.86, 6.27, 41.85], [-8.09, 1.14, 41.79], [-5.64, 0.23, 41.36], [-1.29, 1.68, 41.33], [1.21, 5.84, 41.24], [-2.19, 5.56, 41.24], [0.59, 3.55, 41.06], [-6.44, 2.44, 40.86], [-6.08, 4.83, 40.63], [-4.35, 2.32, 39.98], [-1.92, 5.05, 39.73], [0.98, 5.68, 39.06], [-0.29, 3.66, 38.84], [-7.12, 2.94, 38.65], [-3.81, 2.52, 38.48], [-6.18, 5.04, 38.45], [-6.96, 0.27, 38.36], [-2.2, 2.54, 38.37], [0.11, 1.62, 37.79], [-4.35, 3.9, 37.8], [-2.83, 5.61, 37.71], [-7.51, 1.65, 37.68], [-4.2, 1.24, 37.51], [-1.8, 0.5, 37.32], [-0.77, 4.96, 37.1], [-7.09, 5.59, 36.43], [-6.97, 1.85, 36.18], [-2.93, 5.82, 35.53], [-4.88, 1.73, 35.3], [-2.68, 0.62, 35.1], [-6.83, 5.08, 34.92], [-1.0, 4.8, 34.93], [-0.8, 2.49, 34.83], [-5.68, 3.93, 34.8], [-3.27, 2.98, 34.27], [1.08, 4.43, 34.23], [-7.95, 2.12, 34.14], [-2.12, 1.84, 34.14], [-6.27, 6.3, 33.96], [-4.07, 5.18, 33.77], [-6.01, 1.1, 33.54], [-1.98, 5.06, 32.89], [-1.86, 1.33, 32.63], [-8.18, 1.95, 31.97], [2.08, 6.41, 31.75], [-4.75, 5.68, 31.55], [-1.42, 5.29, 31.39], [-6.1, 1.33, 31.36], [-4.54, 3.03, 31.28], [0.19, 5.25, 31.33], [-6.71, 4.31, 30.82], [-4.24, 0.22, 30.76], [-2.75, 1.92, 30.6], [-5.12, 4.39, 30.6], [-1.81, 4.04, 30.37], [0.62, 3.27, 30.23], [-0.71, 1.27, 30.02], [-7.13, 1.71, 29.41], [-4.64, 4.55, 29.06], [-2.81, 2.08, 28.37], [-2.5, 4.47, 28.15], [-0.29, 3.34, 27.94], [-6.72, 1.2, 27.93], [-0.86, 1.05, 27.89], [1.55, 5.22, 28.3], [-5.48, 0.13, 27.88], [-0.73, 5.77, 27.13], [-8.01, 0.51, 27.21], [-5.76, 4.64, 27.05], [0.43, 4.64, 27.26], [-6.03, 2.49, 27.21], [-4.06, 1.42, 26.67], [-3.7, 3.84, 26.4], [1.35, 4.38, 25.96]], "relaxed_positions_A": [[-3.4, 1.57, 7.09], [-3.48, 6.02, 8.41], [-5.18, 3.28, 7.86], [-2.57, 4.87, 8.14], [-4.26, 2.03, 8.14], [-4.91, 5.68, 8.58], [-0.72, 0.9, 8.64], [-5.79, 4.39, 8.66], [-3.52, 2.36, 9.51], [-5.89, 4.05, 10.17], [-3.54, 2.0, 10.99], [-3.0, 5.65, 11.02], [-2.65, 0.75, 11.27], [-2.13, 4.41, 11.41], [-4.96, 1.66, 11.51], [-3.04, 3.23, 11.79], [-1.23, 0.44, 11.79], [-5.84, 4.71, 12.62], [-1.22, 0.12, 13.3], [-5.86, 4.42, 14.14], [-3.01, 1.63, 14.19], [-4.99, 3.17, 14.44], [-2.11, 0.41, 14.53], [-2.69, 4.12, 14.62], [-5.31, 5.67, 14.87], [-3.56, 2.88, 14.92], [-1.22, 0.7, 15.76], [-3.53, 2.59, 16.44], [-1.25, 0.41, 17.28], [-5.31, 4.1, 17.34], [-2.69, 5.64, 17.58], [-4.42, 2.88, 17.67], [-2.69, 0.12, 17.76], [-0.7, 1.66, 18.01], [-5.86, 5.34, 18.06], [-3.53, 3.17, 18.9], [-5.84, 5.05, 19.59], [-3.51, 2.8, 20.41], [-0.57, 0.05, 20.92], [-2.61, 1.57, 20.73], [-2.1, 5.27, 20.84], [-4.96, 2.49, 20.84], [-2.96, 4.02, 21.17], [-1.22, 1.38, 21.41], [-5.52, 5.35, 22.04], [-1.36, 1.42, 22.97], [-5.88, 5.47, 23.53], [-3.32, 2.55, 24.18], [-5.15, 4.41, 24.45], [-2.24, 1.41, 24.22], [-2.7, 4.97, 24.13], [-3.08, 0.1, 24.31], [-3.63, 3.97, 24.85], [-1.68, 1.51, 25.68], [-8.01, 1.57, 7.09], [1.13, 6.02, 8.41], [-0.56, 3.28, 7.86], [-7.18, 4.87, 8.14], [0.36, 2.03, 8.14], [-0.3, 5.68, 8.58], [-5.33, 0.9, 8.64], [-1.18, 4.39, 8.66], [-8.13, 2.36, 9.51], [-1.28, 4.05, 10.17], [-8.15, 2.0, 10.99], [1.61, 5.65, 11.02], [-7.26, 0.75, 11.27], [-6.74, 4.41, 11.41], [-0.34, 1.66, 11.51], [-7.66, 3.23, 11.79], [-5.85, 0.44, 11.79], [-1.22, 4.71, 12.62], [-5.84, 0.12, 13.3], [-1.25, 4.42, 14.14], [-7.62, 1.63, 14.19], [-0.38, 3.17, 14.44], [-6.72, 0.41, 14.53], [-7.3, 4.12, 14.62], [-0.7, 5.67, 14.87], [-8.17, 2.88, 14.92], [-5.84, 0.7, 15.76], [-8.14, 2.59, 16.44], [-5.86, 0.41, 17.28], [-0.7, 4.1, 17.34], [1.93, 5.64, 17.58], [0.2, 2.88, 17.67], [-7.3, 0.12, 17.76], [-5.31, 1.66, 18.01], [-1.25, 5.34, 18.06], [1.08, 3.17, 18.9], [-1.22, 5.05, 19.59], [-8.13, 2.84, 20.41], [-3.02, 6.47, 20.5], [-7.29, 1.55, 20.6], [-6.59, 5.25, 20.92], [-0.32, 2.57, 20.97], [-7.5, 4.02, 21.16], [-5.88, 1.28, 21.15], [-1.23, 5.54, 22.09], [-5.93, 1.1, 22.66], [-1.27, 5.27, 23.62], [-7.35, 2.75, 23.98], [-0.36, 4.07, 23.99], [-6.65, 1.37, 24.01], [1.83, 5.23, 23.64], [-7.84, 0.36, 24.12], [1.15, 4.05, 24.44], [-5.58, 1.11, 25.04], [-7.15, 0.52, 46.68], [-1.4, 2.52, 46.14], [-2.65, 0.72, 45.72], [1.75, 6.38, 45.66], [-4.0, 6.28, 45.52], [0.6, 1.78, 45.56], [-7.31, 3.67, 45.34], [-2.38, 6.25, 45.78], [-0.15, 5.23, 44.61], [-6.65, 0.81, 44.23], [-5.43, 2.74, 44.59], [1.47, 5.1, 44.7], [-4.3, 4.76, 44.91], [-1.96, 4.0, 44.62], [-3.33, 2.09, 44.22], [-0.28, 2.64, 43.57], [-7.05, 5.36, 43.27], [-5.29, 3.11, 42.57], [-4.93, 5.54, 42.47], [-2.72, 4.36, 42.27], [0.02, 2.3, 42.02], [-3.35, 2.07, 41.97], [-0.87, 6.27, 41.85], [-8.1, 1.14, 41.79], [-5.65, 0.23, 41.36], [-1.3, 1.67, 41.33], [1.2, 5.84, 41.24], [-2.19, 5.56, 41.24], [0.58, 3.55, 41.06], [-6.44, 2.43, 40.86], [-6.09, 4.82, 40.63], [-4.35, 2.31, 39.99], [-1.93, 5.05, 39.73], [0.98, 5.67, 39.06], [-0.3, 3.66, 38.84], [-7.12, 2.93, 38.65], [-3.82, 2.52, 38.48], [-6.19, 5.03, 38.45], [-6.97, 0.27, 38.36], [-2.21, 2.53, 38.37], [0.1, 1.62, 37.8], [-4.36, 3.89, 37.81], [-2.84, 5.6, 37.72], [-7.51, 1.64, 37.69], [-4.21, 1.23, 37.52], [-1.8, 0.5, 37.32], [-0.78, 4.95, 37.1], [-7.1, 5.58, 36.43], [-6.98, 1.84, 36.18], [-2.94, 5.81, 35.53], [-4.89, 1.73, 35.3], [-2.69, 0.61, 35.11], [-6.83, 5.07, 34.92], [-1.0, 4.79, 34.93], [-0.81, 2.48, 34.84], [-5.68, 3.93, 34.8], [-3.28, 2.98, 34.27], [1.07, 4.42, 34.24], [-7.96, 2.11, 34.14], [-2.13, 1.83, 34.15], [-6.27, 6.29, 33.96], [-4.07, 5.18, 33.77], [-6.02, 1.1, 33.54], [-1.98, 5.06, 32.89], [-1.86, 1.32, 32.64], [-8.18, 1.95, 31.97], [2.07, 6.4, 31.75], [-4.75, 5.68, 31.55], [-1.43, 5.28, 31.39], [-6.11, 1.32, 31.37], [-4.54, 3.01, 31.27], [0.18, 5.26, 31.32], [-6.72, 4.31, 30.79], [-4.26, 0.21, 30.75], [-2.75, 1.9, 30.62], [-5.12, 4.38, 30.6], [-1.81, 4.02, 30.38], [0.61, 3.27, 30.24], [-0.71, 1.27, 30.02], [-7.14, 1.68, 29.42], [-4.63, 4.55, 29.06], [-2.81, 2.09, 28.38], [-2.49, 4.46, 28.16], [-0.28, 3.35, 27.94], [-6.72, 1.2, 27.93], [-0.85, 1.06, 27.9], [1.56, 5.23, 28.27], [-5.49, 0.12, 27.86], [-0.74, 5.77, 27.11], [-8.01, 0.51, 27.19], [-5.75, 4.64, 27.08], [0.43, 4.65, 27.25], [-6.02, 2.49, 27.23], [-4.06, 1.42, 26.7], [-3.7, 3.84, 26.39], [1.35, 4.36, 25.94]], "largest_force_eV_per_A": 0.07}, "notes_on_the_results": {"warnings": ["Alone, the slab of BeF₂ has rearranged, moving an atom of F by 1.7 Å. Its bare levels are that slab's, and the work is measured against it."]}, "run_times": ["structure search with the learned potential PET-MAD and D3 (204 atoms): 744 s on 16 vCPUs (AMD EPYC).", "r²SCAN+rVV10 potentials and edges of a bulk crystal in our DFT code, 2 runs (9 to 32 atoms): 5 to 22 s each on 16 vCPUs (AMD EPYC, Intel Xeon).", "HSE06 band edges of a bulk crystal in our DFT code (9 atoms): 9 s on 16 vCPUs (AMD EPYC).", "HSE06 band edges of a bulk crystal in our DFT code (32 atoms): 7 s on 60 vCPUs (AMD EPYC).", "r²SCAN+rVV10 relaxation of a slab in our DFT code, 3 runs (96 to 204 atoms): 50 to 449 s each on 16 vCPUs (AMD EPYC).", "r²SCAN+rVV10 single point of a slab in our DFT code, 3 runs (96 to 204 atoms): 38 to 556 s each on 16 vCPUs (AMD EPYC, Intel Xeon)."]}